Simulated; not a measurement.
{"series": "Ru clusters on α-cristobalite SiO₂(101) with 4.9 Si–CH₃ per nm²", "what_changes": "the number of atoms", "about": "These values are gathered from the members' own records, and the series may have further members that aren't given here. A pair of members is compared in the methods that have both. The methods disagree on it if two put it in opposite orders, each by more than any stated margin, and it's otherwise too close to tell if one is within that margin. Signs are counted likewise. A percentage is null where the mean size is within the margin. Agreement between methods doesn't show that they're right.", "quantities": [{"quantity": "heaped less flat, for the whole cluster (positive if flat is lower), in eV", "methods_and_checks": ["Slab DFT in our DFT code, on the lowest flat and heaped clusters that a search with learned potentials and DFT found. Each semilocal method relaxed those, and any hybrid's or VASP's values are single points. A positive binding is a gain. One that breaks or much stretches a bond of the slab counts as reacted, and is used only where no other was found, or where most clusters react. A cluster is heaped if an atom sits on top of others, or stands over 1.2 Å above one and clearly further from the slab, so an upright one counts. Any other is called flat, and can be tilted, puckered or even three-dimensional. Either may be a saddle. This method missed our own marks against measurements. In r²SCAN+rVV10, dimers' binding on metals had a median error of 47% (0.09 eV; always guessing the measured median gives 34%), too strong in 6 of 14, with the right sign in 10 of 11 changes over 0.1 eV. Lone atoms' binding, nearly all on metals, had a median error of 26% (0.53 eV; always guessing the measured median gives 15%), too strong in 21 of 26, with the right sign in 48 of 62 changes over 0.1 eV. Whether the flat cluster of six is the lower gave the observed wetting in 50 of 59 pairs, and wrongly said 'wets' in 9 and 'does not wet' in 0, while guessing that metals alone are wetted gets 50. No nitride, silica or passivated face was among these. The search can miss a form's lowest cluster, and the slab, its mesh or a sheet's cell can be too small. A search of twice the effort from another seed, on 25 random pairs whose surface mostly stays intact, ended over 0.1 eV lower for 8 of 129 structures and as much higher for 1 (by at most 1.2 eV, or 11% of that one's binding against free atoms). It found 6 forms that the first hadn't, and missed 3. With a denser mesh (and a metal one layer thicker) or a wider sheet, the binding per atom of 12 clusters of four against free atoms moved by at most 0.09 eV (2%). Heaped less flat moved by at most 0.11 eV (10% of its mean size), but for one case whose new search missed the lowest heap, by 2.0 eV."], "members": [{"member": "2 atoms", "note": "Its flat form's atoms differ in height by 1.1 Å, so that form isn't a level layer. A reacted structure lies 1.7 eV lower in r²SCAN+rVV10. Its own record lists doubts.", "r²SCAN+rVV10": -0.3, "PBEsol": 0.06, "HSE06+D3(BJ)": -0.15}, {"member": "3 atoms", "note": "Its flat form's atoms differ in height by 0.9 Å, so that form isn't a level layer. A reacted structure lies 0.6 eV lower in r²SCAN+rVV10. Its own record lists doubts.", "r²SCAN+rVV10": -1.39, "PBEsol": -1.05, "rev-vdW-DF2": -0.83}], "agreement": {"margin": 0.05, "all methods": {"on_each_member's_sign": {"agree": 1, "disagree": 1}, "on_each_pair's_order": {"agree": 1, "disagree": 0}}, "PBEsol against r²SCAN+rVV10": {"on_each_member's_sign": {"agree": 1, "disagree": 1}, "on_each_pair's_order": {"agree": 1, "disagree": 0}, "mean_difference": 0.35, "mean_absolute_difference_as_percent_of_the_mean_size": 41.4, "mean_absolute_difference_in_changes_between_members_as_percent_of_their_mean_size": 1.8}}}, {"quantity": "binding of the last atom, against a lone adatom, in eV", "methods_and_checks": ["Slab DFT in our DFT code, on the lowest flat and heaped clusters that a search with learned potentials and DFT found. Each semilocal method relaxed those, and any hybrid's or VASP's values are single points. A positive binding is a gain. One that breaks or much stretches a bond of the slab counts as reacted, and is used only where no other was found, or where most clusters react. A cluster is heaped if an atom sits on top of others, or stands over 1.2 Å above one and clearly further from the slab, so an upright one counts. Any other is called flat, and can be tilted, puckered or even three-dimensional. Either may be a saddle. This method missed our own marks against measurements. In r²SCAN+rVV10, dimers' binding on metals had a median error of 47% (0.09 eV; always guessing the measured median gives 34%), too strong in 6 of 14, with the right sign in 10 of 11 changes over 0.1 eV. Lone atoms' binding, nearly all on metals, had a median error of 26% (0.53 eV; always guessing the measured median gives 15%), too strong in 21 of 26, with the right sign in 48 of 62 changes over 0.1 eV. Whether the flat cluster of six is the lower gave the observed wetting in 50 of 59 pairs, and wrongly said 'wets' in 9 and 'does not wet' in 0, while guessing that metals alone are wetted gets 50. No nitride, silica or passivated face was among these. The search can miss a form's lowest cluster, and the slab, its mesh or a sheet's cell can be too small. A search of twice the effort from another seed, on 25 random pairs whose surface mostly stays intact, ended over 0.1 eV lower for 8 of 129 structures and as much higher for 1 (by at most 1.2 eV, or 11% of that one's binding against free atoms). It found 6 forms that the first hadn't, and missed 3. With a denser mesh (and a metal one layer thicker) or a wider sheet, the binding per atom of 12 clusters of four against free atoms moved by at most 0.09 eV (2%). Heaped less flat moved by at most 0.11 eV (10% of its mean size), but for one case whose new search missed the lowest heap, by 2.0 eV."], "members": [{"member": "2 atoms", "note": "Its flat form's atoms differ in height by 1.1 Å, so that form isn't a level layer. A reacted structure lies 1.7 eV lower in r²SCAN+rVV10. Its own record lists doubts.", "r²SCAN+rVV10": 1.98, "PBEsol": 1.85, "rev-vdW-DF2": 2.57, "HSE06+D3(BJ)": 1.55}, {"member": "3 atoms", "note": "Its flat form's atoms differ in height by 0.9 Å, so that form isn't a level layer. A reacted structure lies 0.6 eV lower in r²SCAN+rVV10. Its own record lists doubts.", "r²SCAN+rVV10": 3.39, "PBEsol": 3.41, "rev-vdW-DF2": 3.51}, {"member": "4 atoms", "note": "A reacted structure lies 0.6 eV lower in r²SCAN+rVV10. Its own record lists doubts.", "r²SCAN+rVV10": 3.28, "PBEsol": 4.0, "rev-vdW-DF2": 4.32}, {"member": "5 atoms", "note": "Its own record lists doubts.", "r²SCAN+rVV10": 3.63, "PBEsol": 4.47, "rev-vdW-DF2": 4.27}, {"member": "6 atoms", "note": "Its own record lists doubts.", "r²SCAN+rVV10": 3.84, "PBEsol": 3.65, "rev-vdW-DF2": 3.6}], "agreement": {"margin": 0.05, "all methods": {"on_each_member's_sign": {"agree": 5, "disagree": 0}, "on_each_pair's_order": {"agree": 6, "disagree": 3, "too_close_to_tell": 1}}, "PBEsol against r²SCAN+rVV10": {"on_each_member's_sign": {"agree": 5, "disagree": 0}, "on_each_pair's_order": {"agree": 7, "disagree": 3}, "mean_difference": 0.252, "mean_absolute_difference_as_percent_of_the_mean_size": 11.8, "mean_absolute_difference_in_changes_between_members_as_percent_of_their_mean_size": 71.5}, "rev-vdW-DF2 against r²SCAN+rVV10": {"on_each_member's_sign": {"agree": 5, "disagree": 0}, "on_each_pair's_order": {"agree": 6, "disagree": 3, "too_close_to_tell": 1}, "mean_difference": 0.43, "mean_absolute_difference_as_percent_of_the_mean_size": 16.3, "mean_absolute_difference_in_changes_between_members_as_percent_of_their_mean_size": 75.7}}}, {"quantity": "energy per atom over the bulk metal, in eV", "methods_and_checks": ["Slab DFT in our DFT code, on the lowest flat and heaped clusters that a search with learned potentials and DFT found. Each semilocal method relaxed those, and any hybrid's or VASP's values are single points. A positive binding is a gain. One that breaks or much stretches a bond of the slab counts as reacted, and is used only where no other was found, or where most clusters react. A cluster is heaped if an atom sits on top of others, or stands over 1.2 Å above one and clearly further from the slab, so an upright one counts. Any other is called flat, and can be tilted, puckered or even three-dimensional. Either may be a saddle. This method missed our own marks against measurements. In r²SCAN+rVV10, dimers' binding on metals had a median error of 47% (0.09 eV; always guessing the measured median gives 34%), too strong in 6 of 14, with the right sign in 10 of 11 changes over 0.1 eV. Lone atoms' binding, nearly all on metals, had a median error of 26% (0.53 eV; always guessing the measured median gives 15%), too strong in 21 of 26, with the right sign in 48 of 62 changes over 0.1 eV. Whether the flat cluster of six is the lower gave the observed wetting in 50 of 59 pairs, and wrongly said 'wets' in 9 and 'does not wet' in 0, while guessing that metals alone are wetted gets 50. No nitride, silica or passivated face was among these. The search can miss a form's lowest cluster, and the slab, its mesh or a sheet's cell can be too small. A search of twice the effort from another seed, on 25 random pairs whose surface mostly stays intact, ended over 0.1 eV lower for 8 of 129 structures and as much higher for 1 (by at most 1.2 eV, or 11% of that one's binding against free atoms). It found 6 forms that the first hadn't, and missed 3. With a denser mesh (and a metal one layer thicker) or a wider sheet, the binding per atom of 12 clusters of four against free atoms moved by at most 0.09 eV (2%). Heaped less flat moved by at most 0.11 eV (10% of its mean size), but for one case whose new search missed the lowest heap, by 2.0 eV."], "members": [{"member": "2 atoms", "note": "Its flat form's atoms differ in height by 1.1 Å, so that form isn't a level layer. A reacted structure lies 1.7 eV lower in r²SCAN+rVV10. Its own record lists doubts.", "r²SCAN+rVV10": 4.88, "PBEsol": 5.26, "rev-vdW-DF2": 4.96}, {"member": "3 atoms", "note": "Its flat form's atoms differ in height by 0.9 Å, so that form isn't a level layer. A reacted structure lies 0.6 eV lower in r²SCAN+rVV10. Its own record lists doubts.", "r²SCAN+rVV10": 4.08, "PBEsol": 4.43, "rev-vdW-DF2": 4.22}, {"member": "4 atoms", "note": "A reacted structure lies 0.6 eV lower in r²SCAN+rVV10. Its own record lists doubts.", "r²SCAN+rVV10": 3.71, "PBEsol": 3.87, "rev-vdW-DF2": 3.64}, {"member": "5 atoms", "note": "Its own record lists doubts.", "r²SCAN+rVV10": 3.42, "PBEsol": 3.44, "rev-vdW-DF2": 3.31}, {"member": "6 atoms", "note": "Its own record lists doubts.", "r²SCAN+rVV10": 3.19, "PBEsol": 3.29, "rev-vdW-DF2": 3.2}], "agreement": {"margin": 0.04, "all methods": {"on_each_member's_sign": {"agree": 5, "disagree": 0}, "on_each_pair's_order": {"agree": 10, "disagree": 0}}, "PBEsol against r²SCAN+rVV10": {"on_each_member's_sign": {"agree": 5, "disagree": 0}, "on_each_pair's_order": {"agree": 10, "disagree": 0}, "mean_difference": 0.202, "mean_absolute_difference_as_percent_of_the_mean_size": 5.2, "mean_absolute_difference_in_changes_between_members_as_percent_of_their_mean_size": 24.0}, "rev-vdW-DF2 against r²SCAN+rVV10": {"on_each_member's_sign": {"agree": 5, "disagree": 0}, "on_each_pair's_order": {"agree": 10, "disagree": 0}, "mean_difference": 0.01, "mean_absolute_difference_as_percent_of_the_mean_size": 2.1, "mean_absolute_difference_in_changes_between_members_as_percent_of_their_mean_size": 16.1}}}]}